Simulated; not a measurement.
{"formula": "Tl2UO2(PO4)2", "space_group": "P-1", "property": "Bader charges", "method": {"name": "r²SCAN, with Bader's analysis of the density", "program": "our DFT code", "known_error": "In our tests on over 100 crystals, our DFT code's and VASP's mean charges of an element differed by 0.01 e in the median, and by about 0.3 e at most, in perchlorates, where our DFT code's match a calculation with all the electrons."}, "notes": ["Sites are numbered by element in the order of the structure's list, and are given only where an element's atoms differ by 0.05 e or more.", "A Bader charge is not an oxidation state: in a salt it's usually smaller, and in an alloy it also counts how the atoms share the space.", "Our own script averages the atoms' charges, and gives any maximum of the density on a bond between two like atoms of a non-metal or metalloid to those atoms.", "The values leave out spin–orbit coupling.", "The remaining notes are on the crystal's structure and ground state.", "Where empty 5f levels set the gap, that in r²SCAN can be far narrower than a hybrid functional's, and we haven't tested it against measurement."], "caution": "The crystal's structure or ground state is in some doubt; see the notes after the results.", "values": {"mean_charges_e": {"Tl": 1.34, "U": 3.09, "P": 3.86, "O": -1.35}, "charges_of_unlike_sites_e": {"Tl1": 1.81, "Tl2": 0.87, "O1": -1.47, "O2": -1.49, "O3": -1.42, "O4": -1.43, "O5": -1.47, "O6": -1.49, "O7": -0.93, "O8": -1.48, "O9": -0.9, "O10": -1.43}, "mean_basin_volumes_Å3": {"Tl": 22.6, "U": 14.8, "P": 2.8, "O": 15.2}}, "structure": {"cell": {"a": 6.591, "b": 6.716, "c": 10.716, "alpha": 80.56, "beta": 73.4, "gamma": 78.52}, "sites": [["Tl", "2i", 0.215, 0.2913, 0.025], ["Tl", "2i", 0.2473, 0.9584, 0.6901], ["U", "2i", 0.3691, 0.6036, 0.349], ["P", "2i", 0.1134, 0.4736, 0.7062], ["P", "2i", 0.2943, 0.7802, 0.0258], ["O", "2i", -0.018, 0.6624, 0.7677], ["O", "2i", 0.0209, 0.6508, 0.3372], ["O", "2i", 0.1546, 0.6431, -0.0077], ["O", "2i", 0.147, 0.9747, 0.0751], ["O", "2i", 0.2518, 0.3362, 0.7933], ["O", "2i", 0.2907, 0.537, 0.5818], ["O", "2i", 0.3433, 0.8658, 0.371], ["O", "2i", 0.4009, 0.6503, 0.1298], ["O", "2i", 0.3841, 0.3382, 0.3442], ["O", "2i", 0.4823, 0.831, 0.9086]], "relaxed_in": "r²SCAN", "starting_structure": "a guess, made by putting other elements into another crystal's structure, and relaxing or resizing it with learned potentials"}, "ground_state": {"method": "r²SCAN", "program": "our DFT code", "energy_above_hull_meV_per_atom": 0, "magnetic_order": "none"}, "notes_on_the_results": {"notes": ["The remaining notes are on the crystal's structure and ground state.", "The crystal's relaxation moved far from the starting structure."]}, "run_times": {"this_property": ["Our DFT code, r²SCAN single point with Bader charges (30 atoms, 96 k-points): 53 s on 16 vCPUs (Intel Xeon)."]}}